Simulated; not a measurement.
{"subject": "Diffusion of Si along the coincidence interface of Mo(110) with β-Si3N4(0001)", "series": ["Solutes and the host's own atoms diffusing along the coincidence interface of Mo(110) with β-Si3N4(0001), in which the moving element changes", "Diffusion of Si along interfaces of Mo (bcc), in which the liner or cap changes"], "method": "Plane-wave PAW r²SCAN, at a cutoff of 510 eV, with no spin–orbit coupling, zero-point energy, tunnelling or entropy. The periodic cell has 202 sites and one defect, 7.7 Å from its images. Its size is fixed, as are the atoms at its second interface, 13.0 Å away through the Mo and 12.1 Å on the other side. The perfect crystal's cell has 128 sites, and meshes that are about as dense. A learned potential proposed the defect's forms and the hops between them, some of several atoms at once, from 4.5 Å into the Mo, where heights are negative, to 1.0 Å beyond the interface. The guest wasn't tried on the sites of the Si3N4 or inside that, where it may lie lower. An optimiser of ours then relaxed on r²SCAN's forces the forms that might be lowest, and the forms and saddles of the lowest routes, aiming at 0.03 eV/Å, on 3 k-points and with a Gaussian smearing of 0.25 eV. Those runs had no spin. It passed by those of the host's hops that the potential, corrected by the case's DFT results, put about 0.3 eV or more under their route's top. For some lesser hop it found only a path that stays under the route's top, and no saddle. Hops in which atoms pass from site to site in a ring round the cell were left out. Each relaxed hop was traced from end to end, in steps that move no atom by more than about 1 Å, so a short one may have no points but its ends and its top. No frequencies were calculated. Each energy is a single point on 24 k-points, with a search for lower electronic states, extrapolated from a smearing of 0.15 eV. There the program solves a few k-points and interpolates to the rest, and the search's trials take a coarser mesh. The other methods are such single points on r²SCAN's deciding structures, on 24 k-points, scaled to their own volume of Mo: PBEsol (480 eV, lengths × 0.9932) and RPBE (480 eV, lengths × 1.008). Lengths, charges and moments are r²SCAN's. A route is a chain of hops that carries Si on without end, at least partly along the named direction, and its migration barrier is its highest point over that defect's lowest form. A guest and its vacancy or extra atom travel together, within about half the cell's width, so routes on which they part are left out. Each activation energy counts from the lowest state in its own cell, so where the interface binds the mover it can have a higher one than the crystal and still carry more. An activation energy adds the cost of forming that defect from the lowest state of Si in the same cell, with the host's atoms taken from or given to the perfect crystal.", "known_errors": "In random cases without a gap, a second search, twice as hard and on another potential, changed the easiest direction's value by 0.03 eV on average (2% of the mean value), and by over 0.1 eV in 4 of 32, and the other direction's by 0.02 eV on average (1% of the mean value), and by over 0.1 eV in 3 of 32. In tests, mostly of metals' grain boundaries, a new search in a cell of about twice the area changed the easiest direction's value by 0.15 eV on average (8% of the mean value), and by over 0.1 eV in 7 of 12, and the other direction's by 0.13 eV on average (6% of the mean value), and by over 0.1 eV in 3 of 11. One ordered boundary or interface at 0 K isn't a real one, which is more disordered and has many routes.", "lab_check": "This sort missed its lab check, of activation energies along wires' interfaces. Differences between liners or caps were off by 0.39 eV, or 128% of their measured size. Real liners and caps are often amorphous, and ours are crystals.", "clean_interface": {"method": "r²SCAN", "surface_cells_of_wire_and_partner": [15, 2], "angle_between_their_shortest_lattice_vectors_deg": 19.5, "wire_strain_percent": 0, "partner_principal_strains_percent": [3.6, 1.5], "wire_thickness_A": 13.0, "partner_thickness_A": 12.1, "wire_atoms_in_a_full_layer": 15, "wire_atoms_added_at_the_interface": 0, "wires_outer_layers": [{"atoms": 15, "spacing_from_the_partners_first_layer_A": 1.93}], "pairs_across_the_interface": {"Mo-N": {"shortest_A": 2.11, "within_2.7_A": {"pairs_per_nm2": 15.2, "mean_A": 2.3}}, "Mo-Si": {"shortest_A": 2.39, "within_3.18_A": {"pairs_per_nm2": 18.0, "mean_A": 2.68}}}, "work_of_parting_one_layer_within_the_wire_J_m2": 5.85, "found_by": "learned potentials' searches over translations and the number of the wire's atoms, with the lowest forms relaxed in r²SCAN. The orientation and termination were chosen, and the interface was kept sharp."}, "in_the_perfect_crystal": [{"defect": "Si on a site", "searched": {"PET-MAD": {"starts": 5, "forms": 1}, "r²SCAN": {"forms": 1}}, "forms": [{"form": "A", "Si": {"neighbours_A": {"Mo": [2.73, 2.74, 2.74, 2.74, 2.74, 2.74, 2.74, 2.74, 3.11, 3.11, 3.11, 3.11, 3.11, 3.11]}, "next_atom_beyond_those_A": 4.46, "Voronoi_volume_A3": 15.6, "from_the_nearest_Mo_site_A": 0.0, "Bader_charge_e": -0.56}, "over_the_lowest_form_eV": {"r²SCAN": 0.0}}], "lowest_form_over_the_lowest_state_of_Si_here_eV": {"r²SCAN": 0.0, "PBEsol": 0.0, "RPBE": 0.0}}, {"defect": "Si in place of Mo, with one Mo vacancy", "searched": {"PET-MAD": {"starts": 25, "forms": 6, "paths": 15}, "r²SCAN": {"forms": 2, "paths": 2}}, "forms": [{"form": "A", "Si": {"neighbours_A": {"Mo": [2.7, 2.7, 2.7, 2.76, 2.76, 2.76, 2.83, 3.02, 3.02, 3.02, 3.18, 3.18, 3.18]}, "next_atom_beyond_those_A": 4.35, "Voronoi_volume_A3": 17.2, "from_the_nearest_Mo_site_A": 0.11, "Bader_charge_e": -0.55}, "emptiest_Mo_site_before_it_was_emptied": {"neighbours_A": {"Mo": [2.73, 2.73, 2.73, 2.73, 2.73, 2.73, 2.73, 2.73, 3.15, 3.15, 3.15, 3.15, 3.15, 3.15]}, "next_atom_beyond_those_A": 4.46, "Voronoi_volume_A3": 15.6}, "nearest_atom_to_that_site_now_A": 2.62, "Si_to_that_A": 2.62, "over_the_lowest_form_eV": {"r²SCAN": 0.0}}, {"form": "B", "Si": {"neighbours_A": {"Mo": [2.72, 2.72, 2.72, 2.72, 2.74, 2.74, 2.74, 2.74, 3.1, 3.1, 3.1, 3.1, 3.13]}, "next_atom_beyond_those_A": 4.42, "Voronoi_volume_A3": 15.8, "from_the_nearest_Mo_site_A": 0.01, "Bader_charge_e": -0.62}, "emptiest_Mo_site_before_it_was_emptied": {"neighbours_A": {"Mo": [2.73, 2.73, 2.73, 2.73, 2.73, 2.73, 2.73, 2.73, 3.15, 3.15, 3.15, 3.15, 3.15, 3.15]}, "next_atom_beyond_those_A": 4.46, "Voronoi_volume_A3": 15.6}, "nearest_atom_to_that_site_now_A": 2.71, "Si_to_that_A": 3.14, "over_the_lowest_form_eV": {"r²SCAN": 0.19}}], "lowest_form_over_the_lowest_state_of_Si_here_eV": {"r²SCAN": 2.87, "PBEsol": 2.83, "RPBE": 2.6}, "main_hops": [{"hop": 1, "between_forms": ["A", "A"], "atoms_that_move_A": [["Si", 2.51]], "Si_at_the_top": {"neighbours_A": {"Mo": [2.61, 2.61, 2.61, 2.61, 2.61, 2.61]}, "next_atom_beyond_those_A": 3.41, "Voronoi_volume_A3": 18.9, "Bader_charge_e": -0.37}, "top_over_its_two_ends_eV": {"r²SCAN": [0.58, 0.58]}, "top_over_the_lowest_form_eV": {"r²SCAN": 0.58}}, {"hop": 2, "between_forms": ["A", "B"], "atoms_that_move_A": [["Mo", 2.66]], "Mo_at_the_top": {"neighbours_A": {"Mo": [2.62, 2.62, 2.69, 2.72, 2.72], "Si": [2.66]}, "next_atom_beyond_those_A": 3.2, "Voronoi_volume_A3": 19.2, "Bader_charge_e": 0.17}, "top_over_its_two_ends_eV": {"r²SCAN": [1.37, 1.17]}, "top_over_the_lowest_form_eV": {"r²SCAN": 1.37}}], "lowest_route_in_any_direction": {"hops_in_a_repeat": 5, "repeat_A": 2.74, "highest_hop": 2, "migration_barrier_eV": {"r²SCAN": 1.37, "PBEsol": 1.24, "RPBE": 1.19}}}, {"defect": "Si as an interstitial, or on a site beside an interstitial Mo atom", "not_calculated": "The learned potential put this defect's forms, and any routes that it found, over 1 eV above another's."}], "at_the_interface": [{"defect": "Si on a site", "searched": {"PET-MAD": {"starts": 46, "forms": 30}, "r²SCAN": {"forms": 2}}, "forms": [{"form": "A", "Si": {"height_A": -1.23, "neighbours_A": {"Mo": [2.56, 2.57, 2.64, 2.66, 2.71, 2.72, 2.91, 3.03, 3.1], "N": [3.2]}, "next_atom_beyond_those_A": 3.22, "Voronoi_volume_A3": 17.2, "from_the_nearest_Mo_site_A": 0.37, "Bader_charge_e": -0.45}, "over_the_lowest_form_eV": {"r²SCAN": 0.0}}, {"form": "B", "Si": {"height_A": -1.16, "neighbours_A": {"Si": [2.44], "Mo": [2.56, 2.59, 2.65, 2.71, 2.73, 2.75, 2.92, 3.04, 3.05]}, "next_atom_beyond_those_A": 3.15, "Voronoi_volume_A3": 15.2, "from_the_nearest_Mo_site_A": 0.04, "Bader_charge_e": -0.54}, "over_the_lowest_form_eV": {"r²SCAN": 0.12}}], "lowest_form_over_the_lowest_state_of_Si_here_eV": {"r²SCAN": 0.0, "PBEsol": 0.0, "RPBE": 0.0}}, {"defect": "Si in place of Mo, with one Mo vacancy", "searched": {"PET-MAD": {"starts": 330, "forms": 319, "paths": 594}, "r²SCAN": {"forms": 54, "paths": 35, "further_tops_looked_at": 6}}, "forms": [{"form": "A", "Si": {"height_A": -1.22, "neighbours_A": {"Si": [2.43], "Mo": [2.51, 2.62, 2.63, 2.73, 2.79, 2.88, 2.94, 3.0], "N": [2.92]}, "next_atom_beyond_those_A": 3.21, "Voronoi_volume_A3": 17.2, "from_the_nearest_Mo_site_A": 0.26, "Bader_charge_e": -0.42}, "emptiest_Mo_site_before_it_was_emptied": {"height_A": -0.93, "neighbours_A": {"Mo": [2.62, 2.67, 2.67, 2.76, 2.79, 2.79], "N": [2.64]}, "next_atom_beyond_those_A": 3.09, "Voronoi_volume_A3": 16.9}, "nearest_atom_to_that_site_now_A": 2.6, "Si_to_that_A": 2.6, "over_the_lowest_form_eV": {"r²SCAN": 0.0}}, {"form": "B", "Si": {"height_A": -1.2, "neighbours_A": {"Si": [2.46], "Mo": [2.52, 2.58, 2.6, 2.65, 2.65, 2.74, 2.88, 3.03]}, "next_atom_beyond_those_A": 3.18, "Voronoi_volume_A3": 15.3, "from_the_nearest_Mo_site_A": 0.09, "Bader_charge_e": -0.55}, "emptiest_Mo_site_before_it_was_emptied": {"height_A": -0.91, "neighbours_A": {"N": [2.32], "Mo": [2.66, 2.7, 2.71, 2.71, 2.72, 2.83, 3.06], "Si": [2.79]}, "next_atom_beyond_those_A": 3.14, "Voronoi_volume_A3": 15.6}, "nearest_atom_to_that_site_now_A": 2.53, "Si_to_that_A": 3.15, "over_the_lowest_form_eV": {"r²SCAN": 0.94}}, {"form": "C", "Si": {"height_A": -1.25, "neighbours_A": {"Mo": [2.51, 2.58, 2.59, 2.61, 2.65, 2.74, 2.86, 2.91, 3.17], "Si": [2.9], "N": [2.96]}, "next_atom_beyond_those_A": 3.39, "Voronoi_volume_A3": 15.7, "from_the_nearest_Mo_site_A": 0.41, "Bader_charge_e": -0.48}, "emptiest_Mo_site_before_it_was_emptied": {"height_A": -1.04, "neighbours_A": {"N": [2.32], "Si": [2.51], "Mo": [2.59, 2.65, 2.66, 2.69, 2.7, 2.8]}, "next_atom_beyond_those_A": 3.11, "Voronoi_volume_A3": 15.3}, "nearest_atom_to_that_site_now_A": 2.04, "Si_to_that_A": 2.83, "over_the_lowest_form_eV": {"r²SCAN": 1.22}}, {"form": "D", "Si": {"height_A": -1.41, "neighbours_A": {"Mo": [2.48, 2.53, 2.53, 2.53, 2.58, 2.74, 2.91, 2.92], "Si": [2.54], "N": [2.69]}, "next_atom_beyond_those_A": 3.39, "Voronoi_volume_A3": 14.6, "from_the_nearest_Mo_site_A": 0.46, "Bader_charge_e": -0.42}, "emptiest_Mo_site_before_it_was_emptied": {"height_A": -0.91, "neighbours_A": {"N": [2.32], "Mo": [2.66, 2.7, 2.71, 2.71, 2.72, 2.83, 3.06], "Si": [2.79]}, "next_atom_beyond_those_A": 3.14, "Voronoi_volume_A3": 15.6}, "nearest_atom_to_that_site_now_A": 2.48, "Si_to_that_A": 2.78, "over_the_lowest_form_eV": {"r²SCAN": 1.7}}, {"form": "E", "Si": {"height_A": -1.32, "neighbours_A": {"Mo": [2.57, 2.57, 2.67, 2.76, 2.82, 2.89, 2.9, 2.96], "Si": [2.58], "N": [3.16]}, "next_atom_beyond_those_A": 3.39, "Voronoi_volume_A3": 17.4, "from_the_nearest_Mo_site_A": 0.21, "Bader_charge_e": -0.46}, "emptiest_Mo_site_before_it_was_emptied": {"height_A": -3.22, "neighbours_A": {"Mo": [2.62, 2.65, 2.68, 2.71, 2.71, 2.72, 2.75, 2.8, 3.1, 3.11, 3.13, 3.15, 3.23, 3.25]}, "next_atom_beyond_those_A": 4.3, "Voronoi_volume_A3": 15.3}, "nearest_atom_to_that_site_now_A": 2.41, "Si_to_that_A": 2.41, "over_the_lowest_form_eV": {"r²SCAN": 1.85}}], "lowest_form_over_the_lowest_state_of_Si_here_eV": {"r²SCAN": 0.79, "PBEsol": 0.84, "RPBE": 0.64}, "main_hops": [{"hop": 1, "between_forms": ["C", "D"], "atoms_that_move_A": [["Si", 2.89]], "Si_at_the_top": {"height_A": -0.89, "neighbours_A": {"N": [1.81]}, "next_atom_beyond_those_A": 2.53, "Voronoi_volume_A3": 17.5, "Bader_charge_e": 0.53}, "top_over_its_two_ends_eV": {"r²SCAN": [1.31, 0.82]}, "top_over_the_lowest_form_eV": {"r²SCAN": 2.52}}, {"hop": 2, "between_forms": ["one that isn't listed", "one that isn't listed"], "atoms_that_move_A": [["Mo", 2.66]], "Mo_at_the_top": {"height_A": -0.93, "neighbours_A": {"Si": [2.54, 2.55, 2.93], "Mo": [2.66, 2.71, 2.76], "N": [2.95]}, "next_atom_beyond_those_A": 3.22, "Voronoi_volume_A3": 18.6, "Bader_charge_e": 0.29}, "top_over_the_lowest_form_eV": {"r²SCAN": 2.87}}, {"hop": 3, "between_forms": ["one that isn't listed", "one that isn't listed"], "atoms_that_move_A": [["Mo", 3.04]], "Mo_at_the_top": {"height_A": -1.34, "neighbours_A": {"N": [2.32], "Mo": [2.45, 2.5, 2.77, 2.85, 2.88], "Si": [2.56, 2.83, 2.9]}, "next_atom_beyond_those_A": 3.03, "Voronoi_volume_A3": 16.5, "Bader_charge_e": 0.27}, "top_over_the_lowest_form_eV": {"r²SCAN": 2.93}}, {"hop": 4, "between_forms": ["B", "E"], "atoms_that_move_A": [["Mo", 2.78]], "Mo_at_the_top": {"height_A": -1.66, "neighbours_A": {"Mo": [2.6, 2.63, 2.69, 2.72, 2.81, 2.96, 3.06], "Si": [2.68], "N": [3.04]}, "next_atom_beyond_those_A": 3.66, "Voronoi_volume_A3": 18.9, "Bader_charge_e": 0.17}, "top_over_its_two_ends_eV": {"r²SCAN": [2.01, 1.1]}, "top_over_the_lowest_form_eV": {"r²SCAN": 2.95}}], "lowest_route_along_[-111]": {"hops_in_a_repeat": 32, "repeat_A": {"[-111]": 13.64, "[1-12]": 7.72}, "highest_hop": 4, "migration_barrier_eV": {"r²SCAN": 2.95, "PBEsol": 2.84, "RPBE": 2.79}}, "lowest_route_along_[1-12]": {"hops_in_a_repeat": 32, "repeat_A": {"[-111]": 13.64, "[1-12]": 7.72}, "highest_hop": 4, "migration_barrier_eV": {"r²SCAN": 2.95, "PBEsol": 2.84, "RPBE": 2.79}}}, {"defect": "Si as an interstitial, or on a site beside an interstitial Mo atom", "searched": {"PET-MAD": {"starts": 317, "forms": 121, "paths": 1013}, "r²SCAN": {"forms": 32, "paths": 18, "further_tops_looked_at": 19}}, "forms": [{"form": "A", "Si": {"height_A": -1.26, "neighbours_A": {"Mo": [2.56, 2.58, 2.65, 2.67, 2.67, 2.69, 2.9, 3.02, 3.05]}, "next_atom_beyond_those_A": 3.22, "Voronoi_volume_A3": 17.2, "from_the_nearest_Mo_site_A": 0.42, "Bader_charge_e": -0.48}, "Mo_atom_farthest_off_a_site": {"height_A": 0.82, "neighbours_A": {"N": [2.24, 2.24, 2.33], "Mo": [2.45, 2.49], "Si": [2.69, 2.75]}, "next_atom_beyond_those_A": 2.85, "Voronoi_volume_A3": 14.3, "from_the_nearest_Mo_site_A": 2.32}, "Si_to_that_A": 5.0, "host_atoms_well_off_their_sites": 1, "over_the_lowest_form_eV": {"r²SCAN": 0.0}}, {"form": "B", "Si": {"height_A": -1.68, "neighbours_A": {"Mo": [2.25, 2.36, 2.43, 2.63, 2.67, 2.68, 2.7, 2.83, 2.83]}, "next_atom_beyond_those_A": 3.17, "Voronoi_volume_A3": 13.4, "from_the_nearest_Mo_site_A": 0.78, "Bader_charge_e": -0.17}, "Mo_atom_farthest_off_a_site": {"height_A": 0.54, "neighbours_A": {"N": [2.12, 2.24, 2.47, 2.47], "Si": [2.25, 2.48, 2.5]}, "next_atom_beyond_those_A": 2.77, "Voronoi_volume_A3": 13.1, "from_the_nearest_Mo_site_A": 1.49}, "Si_to_that_A": 2.25, "host_atoms_well_off_their_sites": 1, "over_the_lowest_form_eV": {"r²SCAN": 1.37}}, {"form": "C", "Si": {"height_A": 0.33, "neighbours_A": {"N": [1.84]}, "next_atom_beyond_those_A": 2.32, "Voronoi_volume_A3": 12.5, "from_the_nearest_Mo_site_A": 1.93, "Bader_charge_e": 0.51}, "over_the_lowest_form_eV": {"r²SCAN": 1.74}}, {"form": "D", "Si": {"height_A": -1.15, "neighbours_A": {"Mo": [2.3, 2.34, 2.39, 2.6, 2.66, 2.72, 2.92], "Si": [2.68], "N": [2.7]}, "next_atom_beyond_those_A": 3.3, "Voronoi_volume_A3": 14.5, "from_the_nearest_Mo_site_A": 0.63, "Bader_charge_e": -0.16}, "Mo_atom_farthest_off_a_site": {"height_A": 0.04, "neighbours_A": {"N": [2.2, 2.27], "Mo": [2.28, 2.34]}, "next_atom_beyond_those_A": 2.75, "Voronoi_volume_A3": 14.2, "from_the_nearest_Mo_site_A": 1.31}, "Si_to_that_A": 4.17, "host_atoms_well_off_their_sites": 2, "over_the_lowest_form_eV": {"r²SCAN": 2.23}}, {"form": "E", "Si": {"height_A": 0.49, "neighbours_A": {"N": [1.77, 1.89]}, "next_atom_beyond_those_A": 2.3, "Voronoi_volume_A3": 11.6, "from_the_nearest_Mo_site_A": 1.57, "Bader_charge_e": 1.28}, "over_the_lowest_form_eV": {"r²SCAN": 2.3}}, {"form": "F", "Si": {"height_A": 0.82, "neighbours_A": {"N": [1.75, 2.07]}, "next_atom_beyond_those_A": 2.36, "Voronoi_volume_A3": 12.6, "from_the_nearest_Mo_site_A": 2.37, "Bader_charge_e": 1.21}, "host_atoms_well_off_their_sites": 1, "over_the_lowest_form_eV": {"r²SCAN": 2.5}}, {"form": "G", "Si": {"height_A": -1.53, "neighbours_A": {"Mo": [2.28, 2.34, 2.41, 2.57, 2.68, 2.75, 2.76, 2.79, 2.98], "Si": [2.82], "N": [2.84]}, "next_atom_beyond_those_A": 3.75, "Voronoi_volume_A3": 13.2, "from_the_nearest_Mo_site_A": 0.57, "Bader_charge_e": -0.19}, "Mo_atom_farthest_off_a_site": {"height_A": -0.27, "neighbours_A": {"Mo": [2.24, 2.38], "N": [2.26], "Si": [2.28, 2.43]}, "next_atom_beyond_those_A": 2.89, "Voronoi_volume_A3": 13.9, "from_the_nearest_Mo_site_A": 1.76}, "Si_to_that_A": 2.28, "host_atoms_well_off_their_sites": 2, "over_the_lowest_form_eV": {"r²SCAN": 3.36}}], "lowest_form_over_the_lowest_state_of_Si_here_eV": {"r²SCAN": 0.65, "PBEsol": 0.69, "RPBE": 0.82}, "main_hops": [{"hop": 1, "between_forms": ["C", "B"], "atoms_that_move_A": [["Si", 2.36], ["Mo", 1.55]], "Si_at_the_top": {"height_A": -0.88, "neighbours_A": {"Mo": [2.21, 2.28, 2.31, 2.34, 2.42]}, "next_atom_beyond_those_A": 3.0, "Voronoi_volume_A3": 13.8, "Bader_charge_e": 0.1}, "top_over_its_two_ends_eV": {"r²SCAN": [1.59, 1.96]}, "top_over_the_lowest_form_eV": {"r²SCAN": 3.33}}, {"hop": 2, "between_forms": ["G", "one that isn't listed"], "atoms_that_move_A": [["Mo", 1.72], ["Mo", 1.0]], "Mo_at_the_top": {"height_A": 0.03, "neighbours_A": {"N": [2.2, 2.58], "Mo": [2.25, 2.49], "Si": [2.31, 2.33, 2.68]}, "next_atom_beyond_those_A": 2.86, "Voronoi_volume_A3": 13.5, "Bader_charge_e": -0.02}, "top_over_the_lowest_form_eV": {"r²SCAN": 3.46}}, {"hop": 3, "between_forms": ["D", "G"], "atoms_that_move_A": [["Mo", 1.56]], "Mo_at_the_top": {"height_A": -0.71, "neighbours_A": {"Mo": [2.17, 2.48], "Si": [2.26, 2.47]}, "next_atom_beyond_those_A": 2.75, "Voronoi_volume_A3": 14.5, "Bader_charge_e": -0.15}, "top_over_its_two_ends_eV": {"r²SCAN": [1.31, 0.18]}, "top_over_the_lowest_form_eV": {"r²SCAN": 3.54}}, {"hop": 4, "between_forms": ["E", "F"], "atoms_that_move_A": [["Si", 3.99], ["N", 1.02]], "Si_at_the_top": {"height_A": 0.83, "neighbours_A": {"N": [2.02, 2.49], "Mo": [2.38, 2.72], "Si": [2.58]}, "next_atom_beyond_those_A": 2.8, "Voronoi_volume_A3": 16.6, "Bader_charge_e": 0.33}, "top_over_its_two_ends_eV": {"r²SCAN": [1.28, 1.07]}, "top_over_the_lowest_form_eV": {"r²SCAN": 3.57}}], "lowest_route_along_[-111]": {"hops_in_a_repeat": 10, "repeat_A": {"[-111]": 13.64, "[1-12]": 0.0}, "highest_hop": 4, "migration_barrier_eV": {"r²SCAN": 3.57, "PBEsol": 3.31, "RPBE": 3.21}}, "lowest_route_along_[1-12]": {"hops_in_a_repeat": 9, "repeat_A": {"[-111]": 0.0, "[1-12]": 7.72}, "highest_hop": 3, "migration_barrier_eV": {"r²SCAN": 3.54, "PBEsol": 3.53, "RPBE": 3.28}}}], "result": {"in the perfect crystal": {"carried_in_r²SCAN_by": "Si in place of Mo, with one Mo vacancy", "activation_energy_eV": {"r²SCAN": 4.24, "PBEsol": 4.08, "RPBE": 3.79}}, "along [-111]": {"carried_in_r²SCAN_by": "Si in place of Mo, with one Mo vacancy", "activation_energy_eV": {"r²SCAN": 3.74, "PBEsol": 3.68, "RPBE": 3.44}}, "along [1-12]": {"carried_in_r²SCAN_by": "Si in place of Mo, with one Mo vacancy", "activation_energy_eV": {"r²SCAN": 3.74, "PBEsol": 3.68, "RPBE": 3.44}}, "segregation_energy_eV_negative_if_bound": {"r²SCAN": -0.67, "PBEsol": -0.54, "RPBE": -0.7}, "easiest_top_over_the_lowest_state_in_the_perfect_crystal_eV": {"r²SCAN": 3.07, "PBEsol": 3.15, "RPBE": 2.73}, "easiest_direction_less_the_perfect_crystal_eV": {"r²SCAN": -0.5, "PBEsol": -0.39, "RPBE": -0.36}, "agreement": "The methods agree on the sign. In r²SCAN, PBEsol and RPBE the activation energy is lower along the interface. They span 0.14 eV, or 28% of the largest.", "with_the_segregation_energy_counted": {"about": "That difference plus the segregation energy is the change in the activation energy of the flux of Si, while it's dilute and in equilibrium with the perfect crystal. A strongly bound one soon fills its sites, and then gains less.", "easiest_direction_less_the_perfect_crystal_eV": {"r²SCAN": -1.17, "PBEsol": -0.93, "RPBE": -1.06}, "agreement": "The methods agree on the sign. In r²SCAN, PBEsol and RPBE that flux has a lower activation energy along the interface. They span 0.24 eV, or 21% of the largest."}, "log10_rates": {"about": "The common logarithm of (kT/h) exp(−E/kT), per second, with that activation energy as E. The prefactor is assumed, and entropies and correlation are left out, so it may be off by a few powers of ten.", "at_100_C": {"easiest direction": {"r²SCAN": -37.6, "PBEsol": -36.8, "RPBE": -33.6, "spread": 4.0}, "perfect crystal": {"r²SCAN": -44.4, "PBEsol": -42.2, "RPBE": -38.3, "spread": 6.1}}, "at_400_C": {"easiest direction": {"r²SCAN": -14.9, "PBEsol": -14.4, "RPBE": -12.6, "spread": 2.3}, "perfect crystal": {"r²SCAN": -18.6, "PBEsol": -17.4, "RPBE": -15.2, "spread": 3.4}}}}, "structures": {"of": "Si in place of Mo, with one Mo vacancy, at the interface, relaxed in r²SCAN", "cell_A": [[0.0, 7.7175, 0.0], [-13.6428, 0.0, 0.0], [-1.589, -1.1952, 25.0863]], "interface_at_z_A": 12.54, "symbols": "Si Si Si N N N N Si Si Si N N N N Si Si Si N N N N Si Si Si N N N N Mo Mo Mo Mo Mo Mo Mo Mo Mo Mo Mo Mo Mo Mo Mo Si Si Si N N N N Si Si Si N N N N Si Si Si N N N N Si Si Si N N N N Si Si Si N N N N Si Si Si N N N N Si Si Si N N N N Si Si Si N N N N Si Si Si N N N N Si Si Si N N N N Si Si Si N N N N Si Si Si N N N N Mo Mo Mo Mo Mo Mo Mo Mo Mo Mo Mo Mo Mo Mo Mo Mo Mo Mo Mo Mo Mo Mo Mo Mo Mo Mo Mo Mo Mo Mo Mo Mo Mo Mo Mo Mo Mo Mo Mo Mo Mo Mo Mo Mo Mo Mo Mo Mo Mo Mo Mo Mo Mo Mo Mo Mo Mo Mo Mo Mo Mo Mo Mo Mo Mo Mo Mo Mo Mo Mo Mo Mo Mo Si", "lowest_form_A": [[9.63, -4.1, 22.18], [-1.19, -5.26, 22.12], [12.06, -2.25, 22.22], [11.38, -3.87, 22.22], [2.11, -6.22, 22.03], [4.59, -2.75, 22.1], [0.18, -2.31, 22.12], [2.8, -7.81, 22.19], [5.65, -1.38, 22.23], [5.24, -6.07, 22.21], [4.56, -7.69, 22.33], [8.88, -2.52, 22.06], [11.42, -6.69, 22.07], [7.01, -6.26, 22.09], [4.11, -3.5, 23.59], [1.15, -2.23, 23.54], [1.59, -5.35, 23.43], [2.31, -3.69, 23.6], [11.53, -1.48, 23.74], [9.19, -5.05, 23.57], [-0.11, -5.2, 23.43], [10.86, -7.47, 23.51], [8.02, -6.38, 23.5], [8.47, -1.66, 23.51], [9.13, -7.75, 23.43], [4.64, -5.18, 23.58], [2.15, -8.51, 23.64], [6.74, -1.38, 23.62], [0.75, -1.39, 0.42], [13.55, -6.65, 0.54], [12.49, -4.07, 0.39], [3.42, -1.67, 0.67], [2.6, -6.6, 0.42], [1.51, -4.14, 0.4], [6.21, -1.46, 0.73], [5.22, -6.84, 0.3], [4.5, -4.03, 0.4], [8.9, -1.39, 0.49], [7.96, -6.63, 0.38], [7.21, -4.07, 0.36], [11.67, -1.36, 0.4], [10.69, -6.55, 0.6], [9.84, -3.82, 0.47], [9.55, -4.19, 13.49], [-0.63, -4.36, 13.57], [12.31, -1.64, 13.43], [11.31, -4.07, 13.36], [2.12, -6.1, 13.4], [4.67, -2.76, 13.55], [0.03, -2.7, 13.72], [2.65, -7.78, 13.48], [5.64, -1.32, 13.58], [5.11, -6.1, 13.59], [4.43, -7.72, 13.65], [8.99, -2.52, 13.48], [11.32, -7.06, 13.13], [6.85, -6.39, 13.45], [4.08, -3.59, 14.91], [1.22, -2.42, 14.96], [1.65, -5.36, 14.9], [2.33, -3.76, 14.88], [11.63, -1.29, 14.98], [9.04, -4.93, 14.97], [-0.1, -5.19, 14.99], [10.84, -7.46, 14.8], [7.95, -6.31, 14.82], [8.41, -1.6, 14.85], [9.08, -7.68, 14.68], [4.74, -5.21, 15.02], [2.14, -0.94, 14.9], [6.66, -1.38, 15.0], [9.61, -4.03, 16.35], [12.44, -5.24, 16.33], [12.11, -2.22, 16.37], [11.38, -3.82, 16.28], [2.08, -6.26, 16.34], [4.56, -2.78, 16.39], [0.23, -2.38, 16.41], [2.79, -7.87, 16.36], [5.62, -1.38, 16.41], [5.27, -6.08, 16.42], [4.55, -7.7, 16.38], [8.88, -2.42, 16.33], [11.35, -6.62, 16.27], [7.03, -6.27, 16.34], [4.03, -3.63, 17.82], [1.22, -2.39, 17.83], [1.54, -5.42, 17.77], [2.27, -3.81, 17.8], [11.61, -1.37, 17.81], [9.1, -4.86, 17.8], [-0.23, -5.29, 17.78], [10.85, -7.49, 17.74], [8.04, -6.27, 17.77], [8.37, -1.58, 17.78], [9.09, -7.69, 17.72], [4.79, -5.22, 17.85], [2.28, -0.98, 17.82], [6.61, -1.41, 17.85], [9.62, -4.04, 19.25], [12.42, -5.26, 19.22], [12.09, -2.22, 19.27], [11.38, -3.84, 19.24], [2.05, -6.26, 19.21], [4.55, -2.79, 19.26], [0.22, -2.35, 19.27], [2.81, -7.86, 19.27], [5.62, -1.38, 19.3], [5.29, -6.07, 19.29], [4.57, -7.68, 19.31], [8.86, -2.44, 19.22], [11.36, -6.68, 19.2], [7.05, -6.24, 19.22], [4.04, -3.62, 20.7], [1.22, -2.36, 20.7], [1.54, -5.39, 20.63], [2.26, -3.78, 20.72], [11.58, -1.41, 20.73], [9.12, -4.9, 20.69], [-0.22, -5.26, 20.64], [10.85, -7.52, 20.64], [8.04, -6.28, 20.66], [8.37, -1.61, 20.67], [9.09, -7.71, 20.67], [4.78, -5.23, 20.73], [2.29, -8.67, 20.73], [6.61, -1.4, 20.73], [13.46, -2.75, 2.6], [12.56, -0.19, 2.68], [11.66, -5.28, 2.66], [2.56, -2.82, 2.68], [1.65, -0.21, 2.64], [0.73, -5.34, 2.7], [5.32, -2.8, 2.75], [4.39, -0.18, 2.69], [3.48, -5.37, 2.58], [8.04, -2.76, 2.73], [7.13, -7.84, 2.73], [6.22, -5.33, 2.61], [10.75, -2.72, 2.68], [9.82, -0.17, 2.68], [8.93, -5.29, 2.68], [12.56, -4.05, 4.91], [11.65, -1.48, 4.92], [10.74, -6.62, 4.92], [1.64, -4.08, 4.9], [0.74, -1.49, 4.89], [-0.18, -6.62, 4.89], [4.38, -4.07, 4.89], [3.46, -1.49, 4.9], [2.56, -6.64, 4.91], [7.11, -4.06, 4.92], [6.19, -1.48, 4.94], [5.28, -6.62, 4.89], [9.84, -4.05, 4.92], [8.92, -1.48, 4.93], [8.02, -6.62, 4.9], [11.65, -5.34, 7.15], [10.74, -2.76, 7.17], [9.84, -7.92, 7.15], [0.73, -5.34, 7.13], [-0.19, -2.79, 7.12], [12.55, -7.91, 7.13], [3.46, -5.36, 7.12], [2.54, -2.8, 7.12], [1.63, -7.92, 7.11], [6.19, -5.34, 7.14], [5.26, -2.78, 7.13], [4.36, -7.94, 7.15], [8.92, -5.34, 7.14], [8.02, -2.76, 7.16], [7.1, -7.92, 7.16], [10.72, -6.66, 9.39], [9.83, -4.05, 9.41], [8.88, -1.5, 9.46], [-0.18, -6.63, 9.37], [12.55, -4.06, 9.41], [11.62, -1.48, 9.42], [2.54, -6.65, 9.35], [1.65, -4.12, 9.39], [0.73, -1.53, 9.28], [5.29, -6.63, 9.35], [4.33, -4.07, 9.37], [3.43, -1.52, 9.37], [8.0, -6.69, 9.34], [7.08, -4.04, 9.32], [6.16, -1.51, 9.37], [9.84, -7.82, 11.82], [8.86, -5.33, 11.39], [7.91, -2.68, 11.65], [12.61, -7.92, 11.52], [11.57, -5.48, 11.74], [10.8, -2.72, 11.66], [0.71, -5.49, 11.6], [0.06, -2.8, 11.42], [4.36, -7.86, 11.42], [3.41, -5.44, 11.57], [7.1, -7.82, 11.63], [6.2, -5.3, 11.5], [5.26, -2.92, 11.6], [1.58, -8.07, 11.32]], "top_of_the_easiest_route_A": [[9.63, -4.1, 22.18], [-1.19, -5.26, 22.12], [12.06, -2.25, 22.22], [11.38, -3.87, 22.22], [2.11, -6.22, 22.03], [4.59, -2.75, 22.1], [0.18, -2.31, 22.12], [2.8, -7.81, 22.19], [5.65, -1.38, 22.23], [5.24, -6.07, 22.21], [4.56, -7.69, 22.33], [8.88, -2.52, 22.06], [11.42, -6.69, 22.07], [7.01, -6.26, 22.09], [4.11, -3.5, 23.59], [1.15, -2.23, 23.54], [1.59, -5.35, 23.43], [2.31, -3.69, 23.6], [11.53, -1.48, 23.74], [9.19, -5.05, 23.57], [-0.11, -5.2, 23.43], [10.86, -7.47, 23.51], [8.02, -6.38, 23.5], [8.47, -1.66, 23.51], [9.13, -7.75, 23.43], [4.64, -5.18, 23.58], [2.15, -8.51, 23.64], [6.74, -1.38, 23.62], [0.75, -1.39, 0.42], [13.55, -6.65, 0.54], [12.49, -4.07, 0.39], [3.42, -1.67, 0.67], [2.6, -6.6, 0.42], [1.51, -4.14, 0.4], [6.21, -1.46, 0.73], [5.22, -6.84, 0.3], [4.5, -4.03, 0.4], [8.9, -1.39, 0.49], [7.96, -6.63, 0.38], [7.21, -4.07, 0.36], [11.67, -1.36, 0.4], [10.69, -6.55, 0.6], [9.84, -3.82, 0.47], [9.47, -4.16, 13.44], [-0.73, -4.38, 13.55], [12.31, -1.57, 13.48], [11.2, -4.08, 13.26], [2.1, -6.32, 13.33], [4.42, -2.78, 13.5], [-0.07, -2.73, 13.8], [2.75, -8.05, 13.56], [5.57, -1.45, 13.56], [5.07, -6.12, 13.62], [4.49, -7.78, 13.64], [8.92, -2.51, 13.47], [11.3, -7.02, 13.14], [6.8, -6.16, 13.52], [3.97, -3.66, 14.91], [1.17, -2.51, 15.01], [1.56, -5.51, 14.83], [2.23, -3.88, 14.85], [11.58, -1.27, 14.99], [9.01, -4.93, 14.92], [-0.19, -5.27, 14.94], [10.77, -7.45, 14.79], [7.9, -6.28, 14.84], [8.36, -1.6, 14.83], [9.0, -7.68, 14.7], [4.64, -5.26, 15.05], [2.17, -1.08, 15.01], [6.6, -1.45, 14.95], [9.58, -4.04, 16.32], [12.39, -5.26, 16.31], [12.07, -2.22, 16.37], [11.35, -3.83, 16.25], [2.01, -6.33, 16.32], [4.5, -2.82, 16.37], [0.19, -2.41, 16.45], [2.75, -7.92, 16.42], [5.58, -1.42, 16.39], [5.22, -6.11, 16.43], [4.52, -7.73, 16.4], [8.85, -2.43, 16.31], [11.28, -6.62, 16.28], [6.99, -6.28, 16.35], [4.0, -3.65, 17.82], [1.19, -2.42, 17.86], [1.51, -5.45, 17.75], [2.23, -3.84, 17.79], [11.57, -1.38, 17.81], [9.08, -4.86, 17.77], [-0.26, -5.3, 17.76], [10.81, -7.5, 17.74], [8.01, -6.28, 17.77], [8.34, -1.6, 17.77], [9.06, -7.7, 17.73], [4.76, -5.24, 17.86], [2.26, -1.01, 17.87], [6.58, -1.44, 17.82], [9.6, -4.04, 19.23], [12.4, -5.27, 19.21], [12.07, -2.23, 19.27], [11.36, -3.85, 19.23], [2.02, -6.28, 19.2], [4.53, -2.81, 19.25], [0.2, -2.37, 19.29], [2.79, -7.87, 19.29], [5.6, -1.4, 19.29], [5.27, -6.08, 19.3], [4.55, -7.69, 19.32], [8.84, -2.45, 19.21], [11.34, -6.68, 19.2], [7.04, -6.25, 19.23], [4.03, -3.63, 20.71], [1.21, -2.36, 20.71], [1.54, -5.4, 20.62], [2.26, -3.79, 20.71], [11.56, -1.41, 20.73], [9.12, -4.9, 20.68], [-0.23, -5.27, 20.63], [10.84, -7.52, 20.65], [8.03, -6.29, 20.66], [8.36, -1.61, 20.66], [9.08, -7.71, 20.67], [4.78, -5.23, 20.73], [2.28, -8.68, 20.74], [6.6, -1.41, 20.72], [13.48, -2.74, 2.6], [12.58, -0.18, 2.68], [11.67, -5.27, 2.66], [2.57, -2.81, 2.69], [1.67, -0.2, 2.65], [0.74, -5.33, 2.7], [5.34, -2.8, 2.75], [4.4, -0.18, 2.69], [3.5, -5.36, 2.59], [8.05, -2.75, 2.73], [7.15, -7.83, 2.73], [6.24, -5.32, 2.6], [10.76, -2.71, 2.68], [9.84, -0.16, 2.68], [8.94, -5.28, 2.68], [12.58, -4.03, 4.92], [11.67, -1.45, 4.91], [10.77, -6.6, 4.91], [1.66, -4.06, 4.9], [0.76, -1.47, 4.89], [-0.15, -6.6, 4.89], [4.41, -4.06, 4.9], [3.49, -1.48, 4.91], [2.58, -6.62, 4.9], [7.14, -4.05, 4.92], [6.23, -1.46, 4.94], [5.3, -6.61, 4.9], [9.87, -4.03, 4.92], [8.94, -1.47, 4.93], [8.04, -6.6, 4.9], [11.67, -5.31, 7.14], [10.78, -2.73, 7.14], [9.86, -7.87, 7.16], [0.76, -5.32, 7.14], [-0.14, -2.74, 7.15], [12.58, -7.88, 7.15], [3.5, -5.32, 7.11], [2.58, -2.76, 7.13], [1.67, -7.9, 7.13], [6.26, -5.33, 7.14], [5.33, -2.78, 7.14], [4.41, -7.9, 7.12], [8.96, -5.32, 7.13], [8.07, -2.76, 7.15], [7.16, -7.87, 7.19], [10.68, -6.61, 9.38], [9.92, -4.01, 9.37], [8.94, -1.5, 9.39], [-0.2, -6.55, 9.36], [12.59, -4.0, 9.39], [11.67, -1.42, 9.4], [2.6, -6.59, 9.33], [1.71, -4.07, 9.39], [0.78, -1.46, 9.35], [5.31, -6.6, 9.3], [4.42, -4.07, 9.34], [3.5, -1.5, 9.37], [7.44, -7.52, 10.88], [7.21, -4.15, 9.39], [6.24, -1.53, 9.3], [9.98, -7.83, 11.7], [8.03, -2.73, 11.56], [12.62, -7.88, 11.56], [11.55, -5.45, 11.66], [10.8, -2.65, 11.64], [1.66, -7.87, 11.45], [0.77, -5.36, 11.58], [0.06, -2.75, 11.51], [4.55, -7.88, 11.39], [3.5, -5.38, 11.59], [2.72, -2.68, 11.63], [6.31, -5.3, 11.62], [5.39, -2.86, 11.54], [8.92, -5.32, 11.28]]}, "run_times": ["search for forms and paths on the learned potential PET-MAD, 31 runs (127 to 203 atoms): 3 to 4,302 s each on 8 vCPUs (AMD EPYC, Intel Xeon).", "search for forms and paths on the learned potential PET-MAD, 2 runs (201 to 203 atoms): 5,421 to 15,928 s each on 16 vCPUs (AMD EPYC, Intel Xeon).", "r²SCAN relaxations of forms, paths and saddles in the DFT code, 167 runs (127 to 203 atoms): 214 to 8,092 s each on 8 vCPUs (AMD EPYC, AMD EPYC 9755, Intel Xeon, Intel Xeon 6975P-C).", "r²SCAN single point, with a search for lower electronic states, in the DFT code, 27 runs (127 to 203 atoms): 34 to 64 s each on one H100.", "PBEsol stresses of the perfect crystal, for its lattice, in the DFT code (1 atoms): 5 s on 16 vCPUs (AMD EPYC).", "PBEsol single point, with a search for lower electronic states, in the DFT code, 10 runs (127 to 203 atoms): 25 to 44 s each on one H100.", "RPBE stresses of the perfect crystal, for its lattice, in the DFT code (1 atoms): 4 s on 16 vCPUs (AMD EPYC).", "RPBE single point, with a search for lower electronic states, in the DFT code, 10 runs (127 to 203 atoms): 19 to 31 s each on one H100.", "r²SCAN single point, with a search for lower electronic states, in the DFT code (202 atoms): 45 s on one H200.", "PBEsol single point, with a search for lower electronic states, in the DFT code (202 atoms): 24 s on one H200.", "RPBE single point, with a search for lower electronic states, in the DFT code (202 atoms): 27 s on one H200.", "r²SCAN single point, with a search for lower electronic states, in the DFT code (128 atoms): 387 s on 16 vCPUs (AMD EPYC).", "PBEsol single point, with a search for lower electronic states, in the DFT code (128 atoms): 217 s on 16 vCPUs (AMD EPYC).", "RPBE single point, with a search for lower electronic states, in the DFT code (128 atoms): 160 s on 16 vCPUs (AMD EPYC)."]}